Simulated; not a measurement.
{"formula": "KGdTa2O7", "space_group": "P4/mmm", "property": "Bader charges", "method": {"name": "r²SCAN, with Bader's analysis of the density", "program": "our DFT code", "known_error": "In our tests on over 100 crystals, our DFT code's and VASP's mean charges of an element differed by 0.01 e in the median, and by about 0.3 e at most, in perchlorates, where our DFT code's match a calculation with all the electrons."}, "notes": ["Sites are numbered by element in the order of the structure's list, and are given only where an element's atoms differ by 0.05 e or more.", "A Bader charge is not an oxidation state: in a salt it's usually smaller, and in an alloy it also counts how the atoms share the space.", "Our own script averages the atoms' charges, and gives any maximum of the density on a bond between two like atoms of a non-metal or metalloid to those atoms.", "The values leave out spin–orbit coupling.", "The remaining notes are on the crystal's structure and ground state.", "The gap in r²SCAN is typically 20 to 30% too narrow, by our tests.", "r²SCAN can choose the wrong magnetic order, or give one to a crystal that really has none."], "values": {"mean_charges_e": {"K": 0.9, "Gd": 2.23, "Ta": 2.99, "O": -1.3}, "charges_of_unlike_sites_e": {"O1": -1.41, "O2": -1.19, "O3": -1.33}, "mean_basin_volumes_Å3": {"K": 23.0, "Gd": 14.4, "Ta": 9.4, "O": 15.2}}, "structure": {"cell": {"a": 3.839, "c": 11.045}, "sites": [["K", "1a", 0, 0, 0], ["Gd", "1b", 0, 0, 0.5], ["Ta", "2h", 0.5, 0.5, 0.2979], ["O", "1d", 0.5, 0.5, 0.5], ["O", "2h", 0.5, 0.5, 0.1359], ["O", "4i", 0, 0.5, 0.3397]], "relaxed_in": "r²SCAN", "starting_structure": "a guess, made by putting other elements into a structure that a learned potential had relaxed, and scaling its cell"}, "ground_state": {"method": "r²SCAN", "program": "our DFT code", "energy_above_hull_meV_per_atom": 132, "magnetic_order": "antiferromagnetic"}, "run_times": {"this_property": ["Our DFT code, r²SCAN single point with Bader charges (22 atoms, 128 k-points, spin-polarised): 27 s on 16 vCPUs (Intel Xeon)."]}}